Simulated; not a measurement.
{"title": "Ru dissolved in TaB₂", "series": ["Guests in TaB₂, between the sites", "Guests in TaB₂, on the B site", "Guests in TaB₂, on the Ta site", "Ru in conducting borides, oxides and phosphides, between the sites", "Ru in conducting borides, oxides and phosphides, on a metal's site", "Ru in conducting borides, oxides and phosphides, on a non-metal's site"], "method": "Plane-wave PAW DFT in our DFT code, in a neutral periodic cell of the ideal crystal, of fixed size, at 0 K, with no zero-point energy or spin–orbit coupling. The learned potentials PET-MAD-S 1.6 and PET-OMat-S 1.0 proposed starting structures, and give none of the values. r²SCAN relaxed them with quicker settings: a 2×2×2 k-mesh, a smearing of 0.2 eV, coarser grids, larger cores for a host's late metals, and plane waves that fade out around 390 eV. r²SCAN's energies are single points at those structures, on a 6×6×5 mesh (interpolated from a coarser one) with that cutoff at 450 eV and a search for lower electronic and magnetic states, and are extrapolated from a smearing of 0.1 eV to none. PBEsol, RPBE and optB86b-vdW gave single points on the coarse mesh, with spin only where r²SCAN has moments and with those structures stretched to each one's own lattice, and take r²SCAN's correction for the mesh. Tantalum has 13 valence electrons.", "definitions": "A solution energy is that of putting one guest atom in the crystal, and is positive where that costs energy. The guest comes from hexagonal close-packed Ru. A removed host atom joins its own pure element (body-centred cubic Ta; α-rhombohedral B), so energies for different sites aren't for one equilibrium. A relaxation volume is by how much the defect would swell the crystal at a fixed shape (which the bulk modulus also assumes), from the cell's pressure. The strain energy is roughly what that swelling would take off the solution energy, and hasn't been taken off.", "known_errors": "These solution energies haven't been checked against measurements. In tests, a final mesh 1.6 times as dense moved 9 solution energies by 0.03 eV on average (0.9% of their size, and 0.06 eV at most). Cells of twice the size moved 15 solution energies by 0.05 eV on average (1.4% of their size, and 0.19 eV at most). VASP in our DFT code's place moved 9 solution energies by 0.01 eV on average (0.3% of their size, and 0.03 eV at most).", "host": {"name": "TaB₂", "structure": "AlB₂ type", "space_group": "P6/mmm (191)", "r²SCAN lattice constants, Å": [3.09, 3.09, 3.304], "r²SCAN bulk modulus, GPa": 315, "supercell": "192 sites, at least 12.36 Å from their images", "formation energy, eV per atom": {"r²SCAN": -0.68, "PBEsol": -0.71, "RPBE": -0.63, "optB86b-vdW": -0.66}, "r²SCAN mean Bader charges, e": {"Ta": 1.52, "B": -0.76}}, "sites": {"on the Ta site": {"solution energy, eV": {"against pure Ta": {"r²SCAN": 1.81, "PBEsol": 2.06, "RPBE": 1.66, "optB86b-vdW": 1.9}}, "agreement": "r²SCAN, PBEsol, RPBE and optB86b-vdW put it from 1.66 to 2.06 eV, a spread of 22% of r²SCAN's value.", "in r²SCAN": {"guest's nearest atoms' distances, Å": {"B": [2.15, 2.15, 2.15, 2.15, 2.15, 2.15]}, "guest's Bader charge, e": 0.0, "guest's Bader volume, Å³": 13.2, "guest's moment, μB": 0.0, "relaxation volume, Å³": 1.7, "those distances in the perfect crystal, Å": {"B": [2.43, 2.43, 2.43, 2.43, 2.43, 2.43, 2.43, 2.43, 2.43, 2.43, 2.43, 2.43], "Ta": [3.09, 3.09, 3.09, 3.09, 3.09, 3.09]}, "guest's distance from the site, Å": 0.57, "largest move of a host atom, Å": 0.07, "strain energy of the fixed cell, eV": 0.0, "atoms around the guest (x y z from it, Å)": "B 0.00 -1.81 -1.14; B 0.00 1.82 -1.14; B 1.57 -0.91 -1.14; B -1.57 -0.91 -1.14; B 1.57 0.91 -1.14; B -1.57 0.91 -1.14; Ta 0.00 0.00 -2.81; B 0.00 -1.75 2.21; B 0.00 1.75 2.21; B 1.52 -0.88 2.21; B -1.52 -0.88 2.21; B 1.52 0.88 2.21; B -1.52 0.88 2.21; Ta 1.54 -2.66 0.58; Ta -1.54 -2.66 0.58; Ta 1.54 2.66 0.58; Ta -1.54 2.66 0.58; Ta 3.08 0.00 0.58; Ta -3.08 0.00 0.58"}}, "on the B site": {"solution energy, eV": {"against pure B": {"r²SCAN": 2.09, "PBEsol": 2.44, "RPBE": 2.03, "optB86b-vdW": 2.26}}, "agreement": "r²SCAN, PBEsol, RPBE and optB86b-vdW put it from 2.03 to 2.44 eV, a spread of 20% of r²SCAN's value.", "in r²SCAN": {"guest's nearest atoms' distances, Å": {"B": [1.97, 1.97, 1.98]}, "guest's Bader charge, e": -1.24, "guest's Bader volume, Å³": 14.6, "guest's moment, μB": 0.0, "relaxation volume, Å³": 14.8, "those distances in the perfect crystal, Å": {"B": [1.78, 1.78, 1.78]}, "guest's distance from the site, Å": 0.01, "largest move of a host atom, Å": 0.19, "strain energy of the fixed cell, eV": 0.12, "atoms around the guest (x y z from it, Å)": "B -1.71 0.98 0.00; B 1.71 0.98 0.00; B 0.00 -1.98 0.00; Ta 0.00 1.86 1.80; Ta 0.00 1.86 -1.80; Ta 1.62 -0.95 1.79; Ta -1.62 -0.95 -1.79; Ta 1.62 -0.95 -1.79; Ta -1.62 -0.95 1.79; B -1.57 2.69 0.00; B 1.57 2.69 0.00; B -3.12 0.00 0.00; B 3.13 0.00 0.00; B -1.56 -2.71 0.00; B 1.56 -2.71 0.00; B 0.00 -0.01 3.32; B 0.00 -0.01 -3.32"}}, "added, as an interstitial": {"solution energy, eV": {"r²SCAN": 6.21, "PBEsol": 6.52, "RPBE": 5.91, "optB86b-vdW": 6.21}, "agreement": "r²SCAN, PBEsol, RPBE and optB86b-vdW put it from 5.91 to 6.52 eV, a spread of 10% of r²SCAN's value.", "in r²SCAN": {"form": "The guest is on a site of B, 0.05 Å from its centre. Empty or shared site: B (1.7 Å from the guest). An atom of B (2.0 Å from the guest) lies off the sites, 1.54 Å from an atom of B. An atom of B (2.0 Å from the guest) lies off the sites, 1.54 Å from an atom of B.", "guest's nearest atoms' distances, Å": {"B": [1.98, 1.98, 2.03, 2.03]}, "guest's moment, μB": 0.0, "relaxation volume, Å³": 24.6, "atoms around the guest (x y z from it, Å)": "B 1.68 1.05 0.00; B -1.68 1.05 0.00; B 0.00 -1.87 0.77; B 0.00 -1.87 -0.77; Ta 0.00 1.91 -1.80; Ta 0.00 1.91 1.80; Ta -1.64 -0.86 1.88; Ta 1.64 -0.86 1.88; Ta 1.64 -0.86 -1.88; Ta -1.64 -0.86 -1.88; B -1.43 -2.60 0.00; B 1.43 -2.60 0.00; B 3.10 0.06 0.00; B -3.10 0.06 0.00; B 1.56 2.76 0.00; B -1.56 2.76 0.00; B 0.00 0.05 -3.36; B 0.00 0.05 3.36; B 3.03 -1.72 0.00; B -3.03 -1.72 0.00", "strain energy of the fixed cell, eV": 0.34}}}, "notes_on_the_results": {"doubts": ["In r²SCAN this ideal crystal would gain by forming vacancies at any chemical potentials, so a real one probably differs from it, and nothing is given for an equilibrium."]}, "run_times": ["r²SCAN relaxation of the perfect supercell, in our DFT code (192 atoms): 106 s on 16 vCPUs (AMD EPYC).", "r²SCAN single points at the full cutoff, on the fine mesh with a search for lower electronic states, and on the coarse mesh, in our DFT code, 3 runs (192 atoms): 583 to 1,383 s each on 16 vCPUs (AMD EPYC).", "single points in PBEsol, RPBE, optB86b-vdW, in our DFT code, 3 runs (192 atoms): 155 to 364 s each on 8 vCPUs (AMD EPYC, Intel Xeon).", "relaxations of a reference crystal or molecule in each functional, in our DFT code, 8 runs (1 to 36 atoms): 5 to 37 s each on 8 vCPUs (AMD EPYC).", "a search for single sites' forms with the learned potential PET-OMat-S 1.0, which only proposes structures, 2 runs (192 atoms): 136 to 195 s each on 4 vCPUs (AMD EPYC).", "r²SCAN relaxations of one site, in our DFT code, 2 runs (192 atoms): 340 to 444 s each on 8 vCPUs (AMD EPYC).", "a search for forms and paths with the learned potential PET-OMat-S 1.0, which only proposes structures (193 atoms): 2,890 s on 8 vCPUs (Intel Xeon).", "a stretch of the search for the lowest path, which is many r²SCAN relaxations and elastic bands, in our DFT code, 23 runs (193 atoms): 2,066 to 7,182 s each on 16 vCPUs (AMD EPYC, Intel Xeon).", "a search for forms and paths with the learned potential PET-MAD-S 1.6, which only proposes structures (193 atoms): 13,345 s on 8 vCPUs (AMD EPYC).", "a stretch of the search for the lowest path, which is many r²SCAN relaxations and elastic bands, in our DFT code (193 atoms): 107 s on one H100.", "r²SCAN single points at the full cutoff, on the fine mesh with a search for lower electronic states, and on the coarse mesh, in our DFT code, 4 runs (193 atoms): 35 to 38 s each on one H100.", "single points in PBEsol, RPBE, optB86b-vdW, in our DFT code (193 atoms): 30 s on one H100.", "single points in HSE06, in our DFT code (193 atoms): 73 s on one H100."]}